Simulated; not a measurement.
{"series": "The 180° wall on (010), with the tetragonal pattern kept and the polar layers in register, moving so that each oxygen stays within its own tetrahedron of cations, in HfO₂, a bulk crystal strained across its polar axis, by +1% in both directions, with c relaxed, as in a film, with a defect at (0, 0, 0) of the non-polar parent's cell, in a supercell of 216 sites", "what_changes": "the defect", "about": "These values are gathered from the members' own records, and the series may have further members that aren't given here. A pair of members is compared in the methods that have both. The methods disagree on it if two put it in opposite orders, each by more than any stated margin, and it's otherwise too close to tell if one is within that margin. Signs are counted likewise. A percentage is null where the mean size is within the margin. Agreement between methods doesn't show that they're right.", "quantities": [{"quantity": "the defect's binding energy to the wall, in eV", "methods_and_checks": ["Plane-wave PAW DFT at 0 K in the DFT code. The structures are r²SCAN+rVV10's, and the other methods are single points on those, scaled to their own lattices. No measured binding energy was found. In cells of 1.5 to 2.25 times the area, those of 54 cases in wurtzites changed on average by 7% of their mean size (one more took another form), three in PbTiO₃ by 27% and nine in HfO₂ by 23%."], "members": [{"member": "Al in place of Hf, with a charge of −1", "r²SCAN+rVV10": 0.483, "r²SCAN": 0.529, "PBEsol": 0.496, "LDA": 0.444, "HSE06": 0.546}, {"member": "La in place of Hf, with a charge of −1", "r²SCAN+rVV10": 0.246, "r²SCAN": 0.214, "PBEsol": 0.221, "LDA": 0.271, "HSE06": 0.187}, {"member": "Si in place of Hf, neutral", "note": "From 2 of its places all or part of the flat wall leant or moved, as it relaxed or in the search for lower forms. At its lowest place the wall is partway through a step. Holding it there costs more for a larger area, so the binding depends on the defects' spacing.", "r²SCAN+rVV10": 0.905, "r²SCAN": 0.88, "PBEsol": 0.781, "LDA": 0.818, "HSE06": 0.865}, {"member": "Y in place of Hf, with a charge of −1", "r²SCAN+rVV10": 0.017, "r²SCAN": 0.015, "PBEsol": 0.018, "LDA": 0.023, "HSE06": 0.028}, {"member": "Zr in place of Hf, neutral", "r²SCAN+rVV10": 0.026, "r²SCAN": 0.023, "PBEsol": 0.021, "LDA": 0.025, "HSE06": 0.018}], "agreement": {"margin": 0.02, "all methods": {"on_each_member's_sign": {"agree": 3, "disagree": 0, "too_close_to_tell": 2}, "on_each_pair's_order": {"agree": 9, "disagree": 0, "too_close_to_tell": 1}}, "r²SCAN against r²SCAN+rVV10": {"on_each_member's_sign": {"agree": 4, "disagree": 0, "too_close_to_tell": 1}, "on_each_pair's_order": {"agree": 9, "disagree": 0, "too_close_to_tell": 1}, "mean_difference": -0.0032, "mean_absolute_difference_as_percent_of_the_mean_size": 6.4, "mean_absolute_difference_in_changes_between_members_as_percent_of_their_mean_size": 8.0}, "PBEsol against r²SCAN+rVV10": {"on_each_member's_sign": {"agree": 4, "disagree": 0, "too_close_to_tell": 1}, "on_each_pair's_order": {"agree": 9, "disagree": 0, "too_close_to_tell": 1}, "mean_difference": -0.028, "mean_absolute_difference_as_percent_of_the_mean_size": 10.0, "mean_absolute_difference_in_changes_between_members_as_percent_of_their_mean_size": 13.4}, "LDA against r²SCAN+rVV10": {"on_each_member's_sign": {"agree": 4, "disagree": 0, "too_close_to_tell": 1}, "on_each_pair's_order": {"agree": 9, "disagree": 0, "too_close_to_tell": 1}, "mean_difference": -0.0192, "mean_absolute_difference_as_percent_of_the_mean_size": 9.4, "mean_absolute_difference_in_changes_between_members_as_percent_of_their_mean_size": 12.0}, "HSE06 against r²SCAN+rVV10": {"on_each_member's_sign": {"agree": 3, "disagree": 0, "too_close_to_tell": 2}, "on_each_pair's_order": {"agree": 9, "disagree": 0, "too_close_to_tell": 1}, "mean_difference": -0.0066, "mean_absolute_difference_as_percent_of_the_mean_size": 10.8, "mean_absolute_difference_in_changes_between_members_as_percent_of_their_mean_size": 13.2}}}, {"quantity": "the barrier of the step through the defect, as the mean of its two directions, less the clean wall's, in eV", "methods_and_checks": ["Plane-wave PAW DFT at 0 K in the DFT code. The structures are r²SCAN+rVV10's, and the other methods are single points on those, scaled to their own lattices. These barriers are for a periodic cell, and none has been checked against a measurement. In AlN eight defects' effects on one changed by 100% of their mean size, on average, in a cell of twice the area."], "members": [{"member": "Al in place of Hf, with a charge of −1", "note": "The LDA's value may leave out a well halfway through the step.", "r²SCAN+rVV10": -0.101, "r²SCAN": -0.136, "PBEsol": -0.091, "LDA": -0.042, "HSE06": -0.136}, {"member": "La in place of Hf, with a charge of −1", "note": "The LDA's value may leave out a well halfway through the step.", "r²SCAN+rVV10": 0.024, "r²SCAN": 0.015, "PBEsol": -0.003, "LDA": -0.015, "HSE06": -0.004}, {"member": "Y in place of Hf, with a charge of −1", "note": "The LDA's value may leave out a well halfway through the step.", "r²SCAN+rVV10": -0.14, "r²SCAN": -0.121, "PBEsol": -0.124, "LDA": -0.163, "HSE06": -0.119}, {"member": "Zr in place of Hf, neutral", "note": "The LDA's value may leave out a well halfway through the step.", "r²SCAN+rVV10": -0.038, "r²SCAN": -0.042, "PBEsol": -0.033, "LDA": -0.029, "HSE06": -0.039}], "agreement": {"margin": 0.02, "all methods": {"on_each_member's_sign": {"agree": 3, "disagree": 0, "too_close_to_tell": 1}, "on_each_pair's_order": {"agree": 3, "disagree": 0, "too_close_to_tell": 3}}, "r²SCAN against r²SCAN+rVV10": {"on_each_member's_sign": {"agree": 3, "disagree": 0, "too_close_to_tell": 1}, "on_each_pair's_order": {"agree": 5, "disagree": 0, "too_close_to_tell": 1}, "mean_difference": -0.00725, "mean_absolute_difference_as_percent_of_the_mean_size": 22.1, "mean_absolute_difference_in_changes_between_members_as_percent_of_their_mean_size": 30.1}, "PBEsol against r²SCAN+rVV10": {"on_each_member's_sign": {"agree": 3, "disagree": 0, "too_close_to_tell": 1}, "on_each_pair's_order": {"agree": 6, "disagree": 0}, "mean_difference": 0.001, "mean_absolute_difference_as_percent_of_the_mean_size": 19.1, "mean_absolute_difference_in_changes_between_members_as_percent_of_their_mean_size": 24.1}, "LDA against r²SCAN+rVV10": {"on_each_member's_sign": {"agree": 3, "disagree": 0, "too_close_to_tell": 1}, "on_each_pair's_order": {"agree": 4, "disagree": 0, "too_close_to_tell": 2}, "mean_difference": 0.0015, "mean_absolute_difference_as_percent_of_the_mean_size": 42.9, "mean_absolute_difference_in_changes_between_members_as_percent_of_their_mean_size": 58.7}, "HSE06 against r²SCAN+rVV10": {"on_each_member's_sign": {"agree": 3, "disagree": 0, "too_close_to_tell": 1}, "on_each_pair's_order": {"agree": 5, "disagree": 0, "too_close_to_tell": 1}, "mean_difference": -0.0107, "mean_absolute_difference_as_percent_of_the_mean_size": 28.1, "mean_absolute_difference_in_changes_between_members_as_percent_of_their_mean_size": 35.1}}}, {"quantity": "the highest climb to pass the defect, in the harder direction, less the clean wall's barrier, in eV", "methods_and_checks": ["Plane-wave PAW DFT at 0 K in the DFT code. The structures are r²SCAN+rVV10's, and the other methods are single points on those, scaled to their own lattices. These barriers are for a periodic cell, and none has been checked against a measurement. In AlN eight defects' effects on one changed by 100% of their mean size, on average, in a cell of twice the area."], "members": [{"member": "Al in place of Hf, with a charge of −1", "note": "The LDA's value may leave out a well halfway through the step.", "r²SCAN+rVV10": 0.484, "r²SCAN": 0.529, "PBEsol": 0.496, "LDA": 0.444, "HSE06": 0.547}, {"member": "La in place of Hf, with a charge of −1", "note": "The LDA's value may leave out a well halfway through the step.", "r²SCAN+rVV10": 0.27, "r²SCAN": 0.215, "PBEsol": 0.251, "LDA": 0.387, "HSE06": 0.188}, {"member": "Si in place of Hf, neutral", "note": "From 2 of its places all or part of the flat wall leant or moved, as it relaxed or in the search for lower forms. At its lowest place the wall is partway through a step. Holding it there costs more for a larger area, so the binding depends on the defects' spacing. The LDA's value may leave out a well halfway through the step.", "r²SCAN+rVV10": 0.905, "r²SCAN": 0.88, "PBEsol": 0.782, "LDA": 0.818, "HSE06": 0.865}, {"member": "Y in place of Hf, with a charge of −1", "note": "The LDA's value may leave out a well halfway through the step.", "r²SCAN+rVV10": 0.123, "r²SCAN": 0.084, "PBEsol": 0.122, "LDA": 0.178, "HSE06": 0.083}, {"member": "Zr in place of Hf, neutral", "note": "The LDA's value may leave out a well halfway through the step.", "r²SCAN+rVV10": 0.028, "r²SCAN": 0.025, "PBEsol": 0.023, "LDA": 0.028, "HSE06": 0.019}], "agreement": {"margin": 0.02, "all methods": {"on_each_member's_sign": {"agree": 4, "disagree": 0, "too_close_to_tell": 1}, "on_each_pair's_order": {"agree": 10, "disagree": 0}}, "r²SCAN against r²SCAN+rVV10": {"on_each_member's_sign": {"agree": 5, "disagree": 0}, "on_each_pair's_order": {"agree": 10, "disagree": 0}, "mean_difference": -0.0154, "mean_absolute_difference_as_percent_of_the_mean_size": 9.2, "mean_absolute_difference_in_changes_between_members_as_percent_of_their_mean_size": 11.2}, "PBEsol against r²SCAN+rVV10": {"on_each_member's_sign": {"agree": 5, "disagree": 0}, "on_each_pair's_order": {"agree": 10, "disagree": 0}, "mean_difference": -0.0272, "mean_absolute_difference_as_percent_of_the_mean_size": 8.8, "mean_absolute_difference_in_changes_between_members_as_percent_of_their_mean_size": 13.6}, "LDA against r²SCAN+rVV10": {"on_each_member's_sign": {"agree": 5, "disagree": 0}, "on_each_pair's_order": {"agree": 10, "disagree": 0}, "mean_difference": 0.009, "mean_absolute_difference_as_percent_of_the_mean_size": 16.5, "mean_absolute_difference_in_changes_between_members_as_percent_of_their_mean_size": 23.8}, "HSE06 against r²SCAN+rVV10": {"on_each_member's_sign": {"agree": 4, "disagree": 0, "too_close_to_tell": 1}, "on_each_pair's_order": {"agree": 10, "disagree": 0}, "mean_difference": -0.0216, "mean_absolute_difference_as_percent_of_the_mean_size": 12.9, "mean_absolute_difference_in_changes_between_members_as_percent_of_their_mean_size": 15.2}}}]}